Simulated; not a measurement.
{"material": "R-3c PrAlO₃(0001) on P6₃/mmc WS₂(0001)", "family": "junctions of semiconductors and insulators", "design": {"substrate": "WS2", "film": "PrAlO3", "fit": 1}, "method": "One abrupt interface between two stoichiometric slabs in vacuum, at 0 K, with the film strained to the substrate. Indices are on the axes of each space group's standard setting. Each crystal was relaxed beforehand in r²SCAN+rVV10 in VASP. The learned potential PET-MAD ranked its faces and endings, and with D3 chose the arrangement, and but for magnetic metals and some other magnets set the film's thinning and inner displacements and each slab's far face, which DFT holds as they are. r²SCAN+rVV10 in our DFT code (PAW, 480 eV, dipole correction) relaxed up to 6 Å on each side of the interface, and the same atoms of each slab alone, for up to three pairs of endings. The values are those of the pair with the highest work of separation less the cost of its two cuts, which is the potential's less what the bare slabs gain in DFT. Band edges are those of the unstrained bulk crystals in HSE06, plus any spin–orbit shift from r²SCAN in VASP, lined up by the atoms' potentials in each slab's middle, and followed to the interface along any field there.", "check_against_measurements": {"summary": "The valence offsets were compared with published measurements on 103 pairs, whatever face was measured, and the conduction offsets on 40, many of them derived from measured gaps. They were 0.91 and 0.93 eV off (root mean square). Half of the valence offsets were within 0.38 eV, but 19 missed by over 1 eV, and the worst by 3.9 eV. Sorted afterwards, those with a face that is said to be made neutral by a partly filled plane, or with a warning of a field, did no better than predicting no change, and those with a gap of over 6 eV were about 1.2 eV off. The work and the dipole are unchecked. About a fifth of the library was added after this comparison: most of its magnets, ordered alloys and semimetals, every crystal of over 24 atoms, and those with Pr, Nd or a noble gas.", "properties": {"valence offset": {"bar": "missed, with a mean error in a change of 0.92 eV, against a bar of 0.35 and 1.76 for predicting no change", "least_change_taken_as_resolved": "0.95 eV"}, "conduction offset": {"bar": "missed, with a mean error in a change of 0.70 eV, against a bar of 0.35 and 1.42 for predicting no change", "least_change_taken_as_resolved": "0.95 eV"}}}, "warnings": ["The 4f electrons of Pr are held in the core, as for a trivalent atom, by pslibrary's PAW files with an added f projector that was set by agreement with VASP.", "In real PrAlO₃, 4f levels can lie inside this gap, which may then be narrower by over 1 eV, with a higher valence edge, and neither code has them.", "Nothing tests how far the two crystals would react in time, or whether this interface could be grown. Other faces, endings or oxygen contents can give very different values."], "caution": "Some of these results are doubtful; see the notes after them.", "substrate": {"formula": "WS2", "space_group": "P6_3/mmc", "lattice_lengths_A": [3.167, 3.167, 12.419], "face": "(0001)", "cells_in_the_ending": 1, "outer_planes_before_relaxing": "S, W at 1.6 Å", "on_the_relaxed_bare_face": "each element's outermost atom lies at a depth of 0.0 Å for S and 1.6 Å for W", "hse06_gap_eV": 1.5, "r2scan_rvv10_gap_without_spin_orbit_coupling_eV": 1.11, "spin_orbit_coupling_included": true, "bare_ionisation_energy_eV": 5.45, "bare_electron_affinity_eV": 3.95}, "film": {"formula": "PrAlO3", "space_group": "R-3c", "lattice_lengths_A": [5.335, 5.335, 12.949], "face": "(0001)", "cells_in_the_ending": 2, "outer_planes_before_relaxing": "PrO₃, Al₂ at 1.1 Å, Pr₂O₆ at 2.2 Å", "on_the_relaxed_bare_face": "each element's outermost atom lies at a depth of 0.0 Å for O, 0.3 Å for Pr and 1.3 Å for Al", "note": "The lattice lengths are the unstrained crystal's, and the bare levels the strained film's.", "hse06_gap_eV": 5.44, "r2scan_rvv10_gap_without_spin_orbit_coupling_eV": 4.48, "spin_orbit_coupling_included": true, "bare_ionisation_energy_eV": 7.59, "bare_electron_affinity_eV": 2.14}, "fit": "2 cells of PrAlO₃(0001) on 6 of WS₂(0001), with [2-1-10] along [1-100], in 52.1 Å² and 162 atoms; the film is strained by +2.8% and +2.8% in the plane and −1.1% along its normal", "values": {"valence_offset_eV": -2.13, "conduction_offset_eV": 1.81, "work_of_separation_J_per_m2": 0.39, "shortest_distance_across_A": 2.87, "interface_dipole_eV": 0.01, "alignment": "straddling (type I), with the lower conduction edge in WS₂ and the higher valence edge in WS₂"}, "standard_errors": {}, "definitions": {"valence_offset_eV": "The film's valence edge less the substrate's.", "conduction_offset_eV": "The film's conduction edge less the substrate's.", "work_of_separation_J_per_m2": "The energy to part the interface into two relaxed slabs, with the film still strained.", "shortest_distance_across_A": "The shortest distance between an atom of the substrate and one of the film.", "interface_dipole_eV": "How far joining raises the film's levels against the substrate's, from where a common vacuum level puts them."}, "search": ["the learned potential PET-MAD, with D3's dispersion, relaxed 32 placings, and has a work of separation of 0.46 J/m² for this one", "WS₂ ends, before relaxing and in one cell of its face, in S, W at 1.6 Å", "PrAlO₃(0001) is made neutral by a partly filled outer plane, and ends, before relaxing and in 2 cells of its face, in PrO₃, Al₂ at 1.1 Å, Pr₂O₆ at 2.2 Å", "the potential has no spin, and was given La in place of Pr"], "other_endings": [], "bonding": "shortest distance across 2.87 Å (O–S, the film's atom first); contacts within 1.17 times their covalent radii and 0.7 Å of both atoms' shortest: Pr–S 5.8 per nm² at 3.20–3.30 Å", "structure": {"cell_A": [[0.0, 5.486, 0.0], [-9.502, 0.0, 0.0], [0.0, 0.0, 57.6]], "symbols": "S W S S W S S W S S W S S W S S W S S W S S W S S W S S W S S W S S W S S W S S W S S W S S W S S W S S W S S W S S W S S W S S W S S W S S W S Pr O O O Al Al Pr O O O Pr O O O Al Al Pr O O O Pr O O O Al Al Pr O O O Pr O O O Al Al Pr O O O Pr O O O Al Al Pr O O O Pr O O O Al Al Pr O O O Pr O O O Al Al Pr O O O Pr O O O Al Al Pr O O O Pr O O O Al Al O O Pr O", "substrate_atoms": 72, "positions_from_the_learned_potential_A": [[-4.75, 0.91, 6.81], [-6.34, 1.83, 8.37], [-4.75, 0.91, 9.93], [-6.33, 1.83, 12.99], [-4.75, 0.91, 14.55], [-6.33, 1.83, 16.11], [-4.75, 0.91, 19.2], [-6.33, 1.83, 20.76], [-4.75, 0.91, 22.32], [-4.75, 2.75, 25.34], [-3.17, 1.84, 26.88], [-4.75, 2.75, 28.46], [-6.33, 3.66, 6.81], [-7.92, 4.57, 8.37], [-6.33, 3.66, 9.93], [-7.92, 4.57, 12.99], [-6.33, 3.66, 14.55], [-7.92, 4.57, 16.11], [-6.33, 3.66, 19.2], [-7.92, 4.57, 20.76], [-6.33, 3.66, 22.32], [-6.33, 0.01, 25.33], [-4.76, 4.58, 26.9], [-6.34, 5.49, 28.46], [-1.58, 0.91, 6.81], [-3.17, 1.83, 8.37], [-1.58, 0.91, 9.93], [-3.17, 1.83, 12.99], [-1.58, 0.91, 14.55], [-3.17, 1.83, 16.11], [-1.58, 0.91, 19.2], [-3.17, 1.83, 20.76], [-1.58, 0.91, 22.32], [-1.58, 2.75, 25.33], [-9.5, 1.83, 26.89], [-1.58, 2.76, 28.43], [-3.17, 3.66, 6.81], [-4.75, 4.57, 8.37], [-3.17, 3.66, 9.93], [-4.75, 4.57, 12.99], [-3.17, 3.66, 14.55], [-4.75, 4.57, 16.11], [-3.17, 3.66, 19.2], [-4.75, 4.57, 20.76], [-3.17, 3.66, 22.32], [-3.17, 0.01, 25.33], [-1.58, 4.59, 26.88], [-3.16, 0.01, 28.44], [-7.92, 0.91, 6.81], [-0.0, 1.83, 8.37], [-7.92, 0.91, 9.93], [-0.0, 1.83, 12.99], [-7.92, 0.91, 14.55], [-0.0, 1.83, 16.11], [-7.92, 0.91, 19.2], [-0.0, 1.83, 20.76], [-7.92, 0.91, 22.32], [-7.92, 2.74, 25.33], [-6.34, 1.83, 26.9], [-7.93, 2.75, 28.46], [-9.5, 3.66, 6.81], [-1.58, 4.57, 8.37], [-9.5, 3.66, 9.93], [-1.58, 4.57, 12.99], [-0.0, 3.66, 14.55], [-1.58, 4.57, 16.11], [-0.0, 3.66, 19.2], [-1.58, 4.57, 20.76], [-0.0, 3.66, 22.32], [-9.5, 0.01, 25.32], [-7.92, 4.57, 26.88], [-9.5, 5.48, 28.44], [-7.97, 4.13, 50.52], [-5.86, 5.23, 50.26], [-7.8, 1.82, 50.4], [-0.7, 4.44, 50.79], [-1.46, 4.33, 49.27], [-6.39, 1.27, 49.41], [-4.75, 4.32, 48.44], [-9.42, 4.05, 48.34], [-6.85, 3.11, 48.39], [-7.36, 0.34, 48.19], [-9.41, 1.55, 48.32], [-4.8, 1.44, 48.43], [-2.1, 0.29, 48.45], [-2.49, 3.09, 48.53], [-7.86, 4.28, 47.25], [-3.14, 1.59, 47.49], [-1.6, 4.31, 46.18], [-6.29, 4.5, 46.2], [-8.91, 0.02, 46.18], [-8.46, 2.77, 46.25], [-6.22, 1.59, 46.24], [-1.52, 1.79, 46.3], [-4.04, 2.86, 46.27], [-3.76, 0.12, 46.29], [-4.71, 4.32, 45.18], [-9.45, 1.55, 45.16], [-7.88, 4.32, 44.09], [-3.13, 4.1, 44.08], [-0.58, 3.07, 44.09], [-0.9, 0.31, 44.08], [-3.13, 1.58, 44.09], [-7.88, 1.36, 44.08], [-5.33, 0.33, 44.09], [-5.65, 3.05, 44.08], [-1.54, 4.32, 43.02], [-6.29, 1.58, 43.02], [-4.7, 4.31, 41.95], [-9.44, 4.54, 41.95], [-2.49, 0.08, 41.95], [-2.17, 2.84, 41.95], [-9.45, 1.57, 41.95], [-4.69, 1.79, 41.95], [-7.24, 2.83, 41.95], [-6.92, 0.1, 41.95], [-7.87, 4.32, 40.88], [-3.12, 1.58, 40.88], [-1.54, 4.32, 39.82], [-6.3, 4.1, 39.82], [-3.75, 3.07, 39.82], [-4.07, 0.31, 39.82], [-6.29, 1.58, 39.82], [-1.55, 1.36, 39.82], [-8.5, 0.33, 39.82], [-8.82, 3.05, 39.82], [-4.7, 4.32, 38.75], [-9.45, 1.58, 38.75], [-7.87, 4.31, 37.68], [-3.11, 4.54, 37.69], [-5.66, 0.08, 37.68], [-5.34, 2.84, 37.68], [-3.12, 1.57, 37.68], [-7.86, 1.79, 37.69], [-0.91, 2.83, 37.68], [-0.59, 0.1, 37.68], [-1.54, 4.34, 36.59], [-6.28, 1.57, 36.58], [-4.77, 4.3, 35.53], [-9.46, 4.1, 35.48], [-6.95, 3.02, 35.49], [-7.22, 0.28, 35.48], [-9.4, 1.58, 35.58], [-4.7, 1.4, 35.59], [-2.08, 0.4, 35.6], [-2.54, 3.13, 35.53], [-7.86, 4.29, 34.27], [-3.13, 1.62, 34.51], [-1.6, 4.35, 33.42], [-6.2, 4.45, 33.33], [-8.89, 0.11, 33.34], [-8.5, 2.79, 33.22], [-6.22, 1.57, 33.34], [-1.56, 1.86, 33.45], [-4.16, 2.79, 33.39], [-3.65, 0.06, 33.62], [-4.59, 4.61, 32.38], [-0.04, 1.54, 32.51], [-3.13, 4.09, 31.43], [-0.83, 1.3, 31.02], [-3.05, 1.76, 31.12], [-5.11, 0.64, 31.52]], "relaxed_positions_A": [[-4.75, 0.91, 6.81], [-6.34, 1.83, 8.37], [-4.75, 0.91, 9.93], [-6.33, 1.83, 12.99], [-4.75, 0.91, 14.55], [-6.33, 1.83, 16.11], [-4.75, 0.91, 19.2], [-6.33, 1.83, 20.76], [-4.75, 0.91, 22.32], [-4.75, 2.74, 25.49], [-3.16, 1.83, 27.03], [-4.75, 2.74, 28.61], [-6.33, 3.66, 6.81], [-7.92, 4.57, 8.37], [-6.33, 3.66, 9.93], [-7.92, 4.57, 12.99], [-6.33, 3.66, 14.55], [-7.92, 4.57, 16.11], [-6.33, 3.66, 19.2], [-7.92, 4.57, 20.76], [-6.33, 3.66, 22.32], [-6.33, -0.01, 25.48], [-4.75, 4.57, 27.05], [-6.34, 5.47, 28.61], [-1.58, 0.91, 6.81], [-3.17, 1.83, 8.37], [-1.58, 0.91, 9.93], [-3.17, 1.83, 12.99], [-1.58, 0.91, 14.55], [-3.17, 1.83, 16.11], [-1.58, 0.91, 19.2], [-3.17, 1.83, 20.76], [-1.58, 0.91, 22.32], [-1.57, 2.74, 25.48], [-9.49, 1.81, 27.04], [-1.56, 2.75, 28.59], [-3.17, 3.66, 6.81], [-4.75, 4.57, 8.37], [-3.17, 3.66, 9.93], [-4.75, 4.57, 12.99], [-3.17, 3.66, 14.55], [-4.75, 4.57, 16.11], [-3.17, 3.66, 19.2], [-4.75, 4.57, 20.76], [-3.17, 3.66, 22.32], [-3.16, -0.0, 25.48], [-1.57, 4.57, 27.03], [-3.15, -0.01, 28.6], [-7.92, 0.91, 6.81], [-0.0, 1.83, 8.37], [-7.92, 0.91, 9.93], [0.0, 1.83, 12.99], [-7.92, 0.91, 14.55], [0.0, 1.83, 16.11], [-7.92, 0.91, 19.2], [0.0, 1.83, 20.76], [-7.92, 0.91, 22.32], [-7.91, 2.72, 25.48], [-6.33, 1.81, 27.05], [-7.92, 2.73, 28.61], [-9.5, 3.66, 6.81], [-1.58, 4.57, 8.37], [-9.5, 3.66, 9.93], [-1.58, 4.57, 12.99], [0.0, 3.66, 14.55], [-1.58, 4.57, 16.11], [0.0, 3.66, 19.2], [-1.58, 4.57, 20.76], [0.0, 3.66, 22.32], [-9.49, -0.01, 25.46], [-7.91, 4.56, 27.03], [-9.48, 5.47, 28.6], [-7.97, 4.15, 50.49], [-5.86, 5.25, 50.23], [-7.8, 1.84, 50.37], [-0.7, 4.46, 50.76], [-1.47, 4.35, 49.24], [-6.4, 1.29, 49.38], [-4.76, 4.34, 48.41], [-9.42, 4.06, 48.31], [-6.86, 3.13, 48.36], [-7.36, 0.36, 48.16], [-9.41, 1.57, 48.29], [-4.81, 1.45, 48.4], [-2.11, 0.3, 48.42], [-2.5, 3.1, 48.5], [-7.86, 4.3, 47.22], [-3.14, 1.61, 47.46], [-1.6, 4.32, 46.15], [-6.3, 4.52, 46.17], [-8.91, 0.03, 46.15], [-8.46, 2.78, 46.22], [-6.22, 1.61, 46.21], [-1.53, 1.8, 46.27], [-4.04, 2.88, 46.24], [-3.77, 0.14, 46.26], [-4.72, 4.34, 45.15], [-9.45, 1.57, 45.13], [-7.88, 4.34, 44.05], [-3.14, 4.12, 44.05], [-0.58, 3.08, 44.06], [-0.91, 0.33, 44.05], [-3.13, 1.6, 44.05], [-7.89, 1.38, 44.05], [-5.34, 0.34, 44.06], [-5.66, 3.07, 44.05], [-1.54, 4.34, 42.99], [-6.29, 1.59, 42.99], [-4.71, 4.33, 41.92], [-9.45, 4.55, 41.92], [-2.5, 0.1, 41.92], [-2.17, 2.86, 41.92], [-9.46, 1.59, 41.92], [-4.69, 1.81, 41.92], [-7.25, 2.84, 41.92], [-6.92, 0.12, 41.92], [-7.88, 4.33, 40.85], [-3.12, 1.59, 40.85], [-1.55, 4.34, 39.79], [-6.3, 4.12, 39.79], [-3.75, 3.08, 39.79], [-4.07, 0.33, 39.78], [-6.3, 1.6, 39.79], [-1.55, 1.38, 39.79], [-8.5, 0.34, 39.79], [-8.82, 3.07, 39.78], [-4.71, 4.34, 38.72], [-9.46, 1.59, 38.72], [-7.87, 4.33, 37.65], [-3.11, 4.55, 37.66], [-5.66, 0.1, 37.65], [-5.34, 2.86, 37.65], [-3.12, 1.59, 37.65], [-7.86, 1.81, 37.66], [-0.91, 2.84, 37.65], [-0.59, 0.12, 37.65], [-1.55, 4.35, 36.58], [-6.29, 1.58, 36.58], [-4.78, 4.32, 35.52], [-9.46, 4.06, 35.47], [-6.93, 3.05, 35.48], [-7.26, 0.31, 35.48], [-9.4, 1.6, 35.58], [-4.71, 1.37, 35.55], [-2.06, 0.42, 35.55], [-2.59, 3.16, 35.52], [-7.86, 4.3, 34.29], [-3.14, 1.64, 34.5], [-1.58, 4.39, 33.42], [-6.19, 4.53, 33.37], [-8.92, 0.12, 33.39], [-8.46, 2.77, 33.2], [-6.26, 1.54, 33.37], [-1.56, 1.96, 33.44], [-4.21, 2.81, 33.38], [-3.62, 0.1, 33.57], [-4.58, 4.6, 32.38], [-0.05, 1.53, 32.52], [-3.12, 4.07, 31.44], [-0.86, 1.11, 31.09], [-3.09, 1.75, 31.27], [-5.14, 0.61, 31.5]], "largest_force_eV_per_A": 0.062}, "notes_on_the_results": {"warnings": ["In the slab of PrAlO₃, the elements' potentials have shifted from the bulk's by amounts that differ by 0.31 eV, and their mean places its edges.", "PrAlO₃'s bare levels, and so the dipole, are those of its partly filled plane, and may be far from a real surface's. So may the line-up, where the crystals hardly bond.", "The joined cell has rearranged, moving an atom of S in WS₂ by 1.8 Å, and another search could end elsewhere.", "Alone, the slab of WS₂ has rearranged, moving an atom of W by 1.8 Å, much as in the joined cell. Its bare levels are that slab's, and the work is measured against it."]}, "run_times": ["structure search with the learned potential PET-MAD and D3 (162 atoms): 493 s on 16 vCPUs (AMD EPYC).", "r²SCAN+rVV10 potentials and edges of a bulk crystal in our DFT code, 2 runs (6 to 10 atoms): 7 to 10 s each on 16 vCPUs (AMD EPYC).", "HSE06 band edges of a bulk crystal in our DFT code (6 atoms): 10 s on 16 vCPUs (AMD EPYC).", "HSE06 band edges of a bulk crystal in our DFT code (10 atoms): 59 s on 16 vCPUs (AMD EPYC).", "r²SCAN+rVV10 relaxation of a slab in our DFT code, 3 runs (72 to 162 atoms): 95 to 1,859 s each on 16 vCPUs (AMD EPYC, Intel Xeon).", "r²SCAN+rVV10 single point of a slab in our DFT code, 3 runs (72 to 162 atoms): 47 to 202 s each on 16 vCPUs (Intel Xeon)."]}